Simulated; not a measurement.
{"formula": "Bi6SnSe10", "space_group": "R-3m", "property": "band gap", "method": {"name": "HSE06, without phonons or spin–orbit coupling, but for the values that name the coupling", "program": "dft", "known_error": "In our tests on 56 compounds of Tl, Pb or Bi, HSE06 without spin–orbit coupling missed the measured gap by 0.5 eV on average, and was usually too wide."}, "notes": ["The change that spin–orbit coupling makes to the gap is from HSE06 made self-consistent with it.", "The gap with the coupling is the one to compare with measurement.", "In our tests on 16 gaps under 4 eV, HSE06 with the coupling was 0.2 eV narrower than measured on average, and it can be 1 eV narrower in an ionic crystal.", "Coordinates of k are in the reciprocal axes of the conventional cell."], "caution": "Some of these results are doubtful; see the notes after them.", "structure": {"cell": {"a": 4.154, "c": 98.286}, "sites": [["Bi", "6c", 0, 0, 0.2359], ["Bi", "6c", 0, 0, 0.2956], ["Bi", "6c", 0, 0, 0.4701], ["Sn", "3a", 0, 0, 0], ["Se", "6c", 0, 0, 0.0534], ["Se", "6c", 0, 0, 0.1171], ["Se", "6c", 0, 0, 0.1808], ["Se", "6c", 0, 0, 0.3512], ["Se", "6c", 0, 0, 0.415]], "relaxed_in": "r²SCAN+rVV10", "starting_structure": "a guess, made by putting other elements into another crystal's structure, and relaxing or resizing it with learned potentials"}, "values": {"band_gap_eV": 0.74, "gap_type": "direct", "valence_top_at": "zone-boundary point k = (0, 0, 1.5)", "conduction_bottom_at": "zone-boundary point k = (0, 0, 1.5)", "least_direct_gap_eV": 0.74, "band_gap_with_spin_orbit_eV": 0.09, "least_direct_gap_with_spin_orbit_eV": 0.09}, "ground_state": {"method": "r²SCAN+rVV10", "program": "dft", "energy_above_hull_meV_per_atom": 4, "band_gap_eV": 0.56, "band_gap_with_spin_orbit_eV": 0.0, "magnetic_order": "none"}, "notes_on_the_results": {"notes": ["In so narrow a gap the coupling may have inverted the bands, which this calculation doesn't check."]}, "run_times": {"this_property": ["HSE06 single point with band energies (17 atoms, 49 k-points, bands at 5 k-points): 51 s on 32 vCPUs (AMD EPYC).", "HSE06 single point with band energies, 2 runs (17 atoms): 42 s (16 k-points, bands at 4 k-points) and 57 s (25 k-points, bands at 5 k-points) on 16 vCPUs (AMD EPYC).", "HSE06+SOC single point with band energies, 3 runs (17 atoms, 25 k-points): from 10 min (bands at 1 k-point) to 16 min (bands at 3 k-points) on 8 vCPUs (AMD EPYC), summing to 43 min.", "Together these used 6.6 vCPU-hours."]}}